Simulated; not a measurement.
{"material": "Pnnm CrB₄(100) on R-3m YOF(0001)", "family": "metals on semiconductors and insulators", "design": {"substrate": "YOF", "film": "CrB4", "fit": 1}, "method": "One abrupt interface between two stoichiometric slabs in vacuum, at 0 K, with the film strained to the substrate. Indices are on the axes of each space group's standard setting. Each crystal was relaxed beforehand in r²SCAN+rVV10 in VASP. The learned potential PET-MAD ranked its faces and endings, and with D3 chose the arrangement, and but for magnetic metals and some other magnets set the film's thinning and inner displacements and each slab's far face, which DFT holds as they are. r²SCAN+rVV10 in our DFT code (PAW, 480 eV, dipole correction) relaxed up to 6 Å on each side of the interface, and the same atoms of each slab alone, for up to three pairs of endings. The values are those of the pair with the highest work of separation less the cost of its two cuts, which is the potential's less what the bare slabs gain in DFT. Band edges are those of the unstrained bulk crystals in HSE06, plus any spin–orbit shift from r²SCAN in VASP, lined up by the atoms' potentials in each slab's middle, and followed to the interface along any field there.", "check_against_measurements": {"summary": "The barriers were compared with published measurements on 249 pairs, whatever face was measured and with a pair's two barriers related by its measured gap, and were 0.45 eV off for electrons and 0.53 for holes (root mean square), with the largest misses on wide gaps. Their differences between two substrates under one metal beat predicting none, though for electrons only narrowly without the gaps of over 5 eV, but those between two metals on one substrate didn't: they were 0.44 eV off against 0.38, though 70% of those measured at 0.2 eV or more had the right sign. The works were compared with those of 62 pairs, mostly from liquid drops on ceramics or glass and then raised by 28% (the median by which the solid metals' calculated surface energies exceed their liquids' measured surface tensions), and were 0.76 J/m² too high on average, most of all on nitrides, SiC and diamond, and their differences were worse than predicting none (1.04 against 0.54 J/m²). The dipole is unchecked. Where two metals' barriers were calculated to differ by 0.65 eV or more, the measured difference was typically a third of that, so a ranking of metals is the calculation's, and may not hold in real contacts. The 25 electron barriers that were calculated at 0.6 eV or less, with 1.5 eV or more for holes, were 0.5 eV too low on average. About a fifth of the library was added after this comparison: most of its magnets, ordered alloys and semimetals, every crystal of over 24 atoms, and those with Pr, Nd or a noble gas. Eleven electron barriers with those metals, seven of them Cr's, were then 0.77 eV off, or 0.43 without Cr on BN, which was 2.2 eV too low. Three more were stopped unfinished.", "properties": {"electron barrier": {"bar": "missed, with an error in a change of substrate of 0.63 eV, against a bar of 0.40 and 1.31 for predicting no change", "least_change_taken_as_resolved": "0.65 eV"}, "hole barrier": {"bar": "missed, with an error in a change of substrate of 0.80 eV, against a bar of 0.40 and 1.71 for predicting no change", "least_change_taken_as_resolved": "0.8 eV"}}, "failed": {"a barrier's change between two metals on one substrate": "an error of 0.44 eV, against a bar of 0.40 and 0.38 for predicting no change", "work of separation": "an error in a change of 1.04 J/m², against a bar of 0.45 and 0.54 for predicting no change"}}, "known_limit": "Against measurements of liquid metals on crystals with a gap, this method's works of separation did worse than predicting no change. They are those of ideal, clean faces, and can be many times the measured ones, above all on diamond, SiC and nitrides. Our DFT code often warns that a k-mesh, which is shifted off Γ, lacks the crystal's symmetry. For 107 bulk crystals with that warning, the HSE06 gaps were within 0.1 eV of VASP's. Its effect on the slabs is untested.", "warnings": ["Nothing tests how far the two crystals would react in time, or whether this interface could be grown. Other faces, endings or oxygen contents can give very different values."], "substrate": {"formula": "YOF", "space_group": "R-3m", "lattice_lengths_A": [3.786, 3.786, 18.832], "face": "(0001)", "cells_in_the_ending": 1, "outer_planes_before_relaxing": "F, Y at 1.0 Å, O at 1.6 Å", "on_the_relaxed_bare_face": "each element's outermost atom lies at a depth of 0.0 Å for F, 1.1 Å for Y and 1.6 Å for O", "hse06_gap_eV": 6.66, "r2scan_rvv10_gap_without_spin_orbit_coupling_eV": 5.47, "spin_orbit_coupling_included": true, "bare_ionisation_energy_eV": 7.53, "bare_electron_affinity_eV": 0.88}, "film": {"formula": "CrB4", "space_group": "Pnnm", "lattice_lengths_A": [4.706, 5.452, 2.845], "face": "(100)", "cells_in_the_ending": 1, "outer_planes_before_relaxing": "Cr, B₂ at 0.9 Å, B₂ at 1.4 Å, Cr at 2.4 Å", "on_the_relaxed_bare_face": "each element's outermost atom lies at a depth of 0.0 Å for Cr and 0.8 Å for B", "note": "The lattice lengths are the unstrained crystal's, and the bare levels the strained film's.", "bare_work_function_eV": 3.88}, "fit": "5 cells of CrB₄(100) on 6 of YOF(0001), with [012] along [1-210], in 74.5 Å² and 233 atoms; the film is strained by +0.9% and −4.8% in the plane and +0.8% along its normal", "values": {"electron_barrier_eV": 2.06, "hole_barrier_eV": 4.6, "work_of_separation_J_per_m2": 0.97, "shortest_distance_across_A": 2.0, "interface_dipole_eV": 0.94}, "standard_errors": {}, "definitions": {"electron_barrier_eV": "The substrate's conduction edge less the Fermi level.", "hole_barrier_eV": "The Fermi level less the substrate's valence edge.", "work_of_separation_J_per_m2": "The energy to part the interface into two relaxed slabs, with the film still strained.", "shortest_distance_across_A": "The shortest distance between an atom of the substrate and one of the film.", "interface_dipole_eV": "How far joining raises the film's levels against the substrate's, from where a common vacuum level puts them."}, "search": ["the learned potential PET-MAD, with D3's dispersion, relaxed 48 placings of 3 pairs of endings, and has a work of separation of 1.29 J/m² for this one", "YOF ends, before relaxing and in one cell of its face, in F, Y at 1.0 Å, O at 1.6 Å", "CrB₄ ends, before relaxing and in one cell of its face, in Cr, B₂ at 0.9 Å, B₂ at 1.4 Å, Cr at 2.4 Å"], "other_endings": ["in the same DFT with CrB₄ ending in B, B at 0.5 Å, Cr at 1.3 Å, B₂ at 2.2 Å (the cut goes through a plane of B₃, and leaves it partly filled, with B), which ranks 0.17 J/m² behind: electron barrier 2.56 eV, hole barrier 4.10 eV, dipole +1.45 eV and work of separation 0.45 J/m², with a bare work function of 4.88 eV for CrB₄ and B–F nearest across (its joined cell's furthest atom, of B, moved 0.53 Å)", "in the same DFT with CrB₄ ending in B₂, B₂ at 0.7 Å, Cr at 1.6 Å, B₂ at 2.5 Å, which ranks 0.21 J/m² behind: electron barrier 3.25 eV, hole barrier 3.41 eV, dipole +1.38 eV and work of separation 0.70 J/m², with a bare work function of 5.50 eV for CrB₄ and B–F nearest across (its joined cell's furthest atom, of F, moved 0.98 Å)"], "bonding": "shortest distance across 2.00 Å (Cr–F, the film's atom first); contacts within 1.17 times their covalent radii and 0.7 Å of both atoms' shortest: Cr–F 6.7 per nm² at 2.00–2.11 Å", "structure": {"cell_A": [[-7.572, 0.0, 0.0], [1.893, -9.836, 0.0], [0.0, 0.0, 43.2]], "symbols": "F Y O O Y F F Y O O Y F F Y O O Y F F Y O O Y F F Y O O Y F F Y O O Y F F Y O O Y F F Y O O Y F F Y O O Y F F Y O O Y F F Y O O Y F F Y O O Y F F Y O O Y F F Y O O Y F F Y O O Y F F Y O O Y F F Y O O Y F F Y O O Y F B B B B Cr B B B B Cr B B B B Cr B B B B Cr B B B B Cr B B B B Cr B B B B Cr B B B B Cr B B B B Cr B B B B Cr B B B B Cr B B B B Cr B B B B Cr B B B B Cr B B B B Cr B B B B Cr B B B B Cr B B B B Cr B B B B Cr B B B B Cr B B B B Cr B B B B Cr B B B B Cr B B B B Cr B B B B Cr", "substrate_atoms": 108, "positions_from_the_learned_potential_A": [[-1.89, -5.46, 6.52], [-3.79, -4.37, 7.59], [-3.78, -6.56, 8.16], [-3.79, -4.37, 9.84], [-5.68, -3.28, 10.4], [-1.89, -5.46, 11.46], [-1.89, -3.28, 12.82], [-1.89, -5.46, 13.87], [-3.79, -4.37, 14.42], [-1.89, -5.46, 16.14], [-3.79, -4.37, 16.69], [-3.79, -6.56, 17.74], [-3.8, -4.36, 19.15], [-5.67, -3.29, 20.11], [-1.91, -5.44, 20.72], [-1.91, -3.29, 22.5], [-1.92, -5.43, 22.96], [-3.93, -4.38, 24.09], [-3.78, -2.18, 6.52], [-5.68, -1.09, 7.59], [-5.68, -3.28, 8.16], [-5.68, -1.09, 9.84], [1.89, -9.84, 10.4], [-3.79, -2.19, 11.46], [-3.79, -0.0, 12.82], [-3.79, -2.19, 13.87], [-5.68, -1.09, 14.42], [-3.79, -2.19, 16.14], [-5.68, -1.09, 16.69], [-5.68, -3.28, 17.74], [-5.67, -1.08, 19.16], [-5.67, -9.84, 20.12], [-3.76, -2.15, 20.76], [-1.91, -9.82, 22.57], [-3.83, -2.19, 22.99], [-5.8, -1.45, 24.18], [-5.68, -5.46, 6.52], [0.0, -4.37, 7.59], [0.0, -6.56, 8.16], [0.0, -4.37, 9.84], [-1.89, -3.28, 10.4], [-5.68, -5.46, 11.46], [-5.68, -3.28, 12.82], [-5.68, -5.46, 13.87], [0.0, -4.37, 14.42], [-5.68, -5.46, 16.14], [-0.0, -4.37, 16.69], [0.0, -6.56, 17.74], [0.01, -4.38, 19.14], [-1.91, -3.27, 20.12], [-5.69, -5.52, 20.72], [-5.64, -3.3, 22.32], [-5.71, -5.49, 22.92], [0.38, -4.07, 24.24], [0.0, -2.18, 6.52], [-1.89, -1.09, 7.59], [-1.89, -3.28, 8.16], [-1.89, -1.09, 9.84], [-1.89, -9.84, 10.4], [0.0, -2.19, 11.46], [-0.0, -0.0, 12.82], [0.0, -2.19, 13.87], [-1.89, -1.09, 14.42], [-0.0, -2.19, 16.14], [-1.89, -1.09, 16.69], [-1.89, -3.28, 17.74], [-1.9, -1.07, 19.14], [-1.9, -9.83, 20.17], [-0.02, -2.2, 20.67], [-7.54, -0.03, 22.42], [0.02, -2.22, 22.88], [-1.77, -1.08, 24.07], [0.0, -8.74, 6.52], [-1.89, -7.65, 7.59], [-1.89, -9.84, 8.16], [-1.89, -7.65, 9.84], [-3.79, -6.56, 10.4], [0.0, -8.74, 11.46], [-0.0, -6.56, 12.82], [-0.0, -8.74, 13.87], [-1.89, -7.65, 14.42], [-0.0, -8.74, 16.14], [-1.89, -7.65, 16.69], [-1.89, -9.84, 17.74], [-1.89, -7.65, 19.15], [-3.78, -6.57, 20.14], [-0.0, -8.74, 20.75], [-0.08, -6.51, 22.48], [0.08, -8.74, 22.95], [-1.9, -7.62, 24.32], [-3.78, -8.74, 6.52], [-5.68, -7.65, 7.59], [-5.68, -9.84, 8.16], [-5.68, -7.65, 9.84], [-0.0, -6.56, 10.4], [-3.79, -8.74, 11.46], [-3.79, -6.56, 12.82], [-3.79, -8.74, 13.87], [-5.68, -7.65, 14.42], [-3.79, -8.74, 16.14], [-5.68, -7.65, 16.69], [-5.68, -9.84, 17.74], [-5.68, -7.67, 19.14], [-0.02, -6.55, 20.13], [-3.78, -8.74, 20.77], [-3.73, -6.56, 22.47], [-3.84, -8.74, 23.01], [-5.69, -7.64, 23.89], [-2.41, -0.33, 36.68], [-4.9, -2.93, 36.42], [-4.04, -0.04, 36.54], [-5.16, -1.25, 36.11], [-0.91, -8.61, 35.37], [-4.23, -0.25, 34.63], [-5.39, -1.45, 34.27], [-2.55, -0.49, 34.03], [-5.17, -3.17, 33.71], [-3.76, -1.73, 32.97], [-2.36, -0.29, 32.21], [-4.98, -2.99, 31.92], [-4.03, -0.04, 31.65], [-5.2, -1.28, 31.37], [-0.92, -8.62, 30.6], [-4.22, -0.22, 29.84], [-5.39, -1.46, 29.56], [-2.54, -0.46, 29.25], [-5.15, -3.17, 29.05], [-3.78, -1.75, 28.27], [-2.4, -0.32, 27.39], [-5.0, -3.01, 27.1], [-4.06, -0.1, 26.87], [-5.24, -1.33, 26.78], [-1.03, -8.56, 25.92], [-2.41, -8.2, 36.68], [-6.79, -0.96, 36.42], [-4.04, -7.91, 36.54], [-5.16, -9.11, 36.11], [-2.8, -6.65, 35.37], [-4.23, -8.12, 34.63], [-5.39, -9.32, 34.27], [-2.55, -8.36, 34.03], [-7.06, -1.21, 33.71], [-3.76, -9.6, 32.97], [-2.36, -8.16, 32.21], [-6.87, -1.02, 31.92], [-4.03, -7.91, 31.65], [-5.2, -9.14, 31.37], [-2.82, -6.66, 30.6], [-4.22, -8.09, 29.83], [-5.39, -9.33, 29.54], [-2.55, -8.34, 29.25], [-7.05, -1.2, 29.03], [-3.78, -9.63, 28.26], [-2.42, -8.22, 27.42], [-6.89, -1.04, 27.05], [-4.08, -7.98, 26.81], [-5.26, -9.21, 26.69], [-2.76, -6.72, 25.91], [-0.52, -2.3, 36.68], [-3.01, -4.89, 36.42], [-2.15, -2.0, 36.54], [-3.27, -3.21, 36.11], [-0.91, -0.74, 35.37], [-2.34, -2.22, 34.63], [-3.5, -3.42, 34.27], [-0.66, -2.46, 34.03], [-3.28, -5.14, 33.71], [-1.87, -3.7, 32.97], [-0.47, -2.26, 32.21], [-3.09, -4.96, 31.92], [-2.14, -2.01, 31.65], [-3.31, -3.24, 31.37], [-0.92, -0.76, 30.6], [-2.31, -2.19, 29.83], [-3.48, -3.42, 29.56], [-0.64, -2.43, 29.24], [-3.25, -5.13, 29.05], [-1.87, -3.72, 28.26], [-0.49, -2.32, 27.35], [-3.11, -4.99, 27.12], [-2.16, -2.04, 26.88], [-3.34, -3.28, 26.76], [-1.02, -0.77, 25.85], [-6.19, -4.27, 36.68], [-1.11, -6.86, 36.42], [-0.26, -3.97, 36.54], [-1.37, -5.18, 36.11], [-6.59, -2.71, 35.37], [-0.44, -4.19, 34.63], [-1.61, -5.39, 34.27], [-6.34, -4.42, 34.03], [-1.39, -7.11, 33.71], [0.02, -5.67, 32.97], [-6.15, -4.23, 32.21], [-1.19, -6.93, 31.92], [-0.25, -3.97, 31.65], [-1.41, -5.21, 31.37], [-6.6, -2.72, 30.6], [-0.42, -4.15, 29.83], [-1.59, -5.39, 29.56], [-6.31, -4.39, 29.23], [-1.37, -7.1, 29.05], [0.02, -5.68, 28.26], [-6.19, -4.3, 27.35], [-1.22, -6.93, 27.18], [-0.27, -4.02, 26.86], [-1.46, -5.25, 26.71], [-6.58, -2.75, 25.83], [-4.3, -6.23, 36.68], [0.78, -8.83, 36.42], [-5.94, -5.94, 36.54], [0.52, -7.15, 36.11], [-4.7, -4.68, 35.37], [-6.12, -6.15, 34.63], [0.28, -7.35, 34.27], [-4.45, -6.39, 34.03], [0.51, -9.08, 33.71], [-5.66, -7.64, 32.97], [-4.25, -6.19, 32.21], [0.7, -8.89, 31.92], [-5.93, -5.94, 31.65], [0.48, -7.18, 31.37], [-4.71, -4.69, 30.6], [-6.1, -6.12, 29.82], [0.31, -7.37, 29.55], [-4.43, -6.36, 29.21], [0.51, -9.08, 29.01], [-5.67, -7.66, 28.24], [-4.31, -6.27, 27.31], [0.66, -8.9, 27.05], [-5.96, -5.98, 26.78], [0.42, -7.21, 26.72], [-4.65, -4.65, 25.89]], "relaxed_positions_A": [[-1.89, -5.46, 6.52], [-3.79, -4.37, 7.59], [-3.78, -6.56, 8.16], [-3.79, -4.37, 9.84], [-5.68, -3.28, 10.4], [-1.89, -5.46, 11.46], [-1.89, -3.28, 12.82], [-1.89, -5.46, 13.87], [-3.79, -4.37, 14.42], [-1.89, -5.46, 16.14], [-3.79, -4.37, 16.69], [-3.79, -6.56, 17.74], [-3.8, -4.37, 19.1], [-5.66, -3.29, 20.12], [-1.91, -5.44, 20.71], [-1.9, -3.29, 22.45], [-1.93, -5.42, 23.04], [-3.98, -4.34, 24.03], [-3.78, -2.18, 6.52], [-5.68, -1.09, 7.59], [-5.68, -3.28, 8.16], [-5.68, -1.09, 9.84], [1.89, -9.84, 10.4], [-3.79, -2.19, 11.46], [-3.79, 0.0, 12.82], [-3.79, -2.19, 13.87], [-5.68, -1.09, 14.42], [-3.79, -2.19, 16.14], [-5.68, -1.09, 16.69], [-5.68, -3.28, 17.74], [-5.66, -1.08, 19.1], [-5.67, -9.82, 20.12], [-3.76, -2.15, 20.72], [-1.88, -9.81, 22.46], [-3.82, -2.16, 22.99], [-5.73, -1.23, 23.92], [-5.68, -5.46, 6.52], [0.0, -4.37, 7.59], [0.0, -6.56, 8.16], [0.0, -4.37, 9.84], [-1.89, -3.28, 10.4], [-5.68, -5.46, 11.46], [-5.68, -3.28, 12.82], [-5.68, -5.46, 13.87], [0.0, -4.37, 14.42], [-5.68, -5.46, 16.14], [0.0, -4.37, 16.69], [0.0, -6.56, 17.74], [0.01, -4.39, 19.09], [-1.91, -3.28, 20.14], [-5.69, -5.52, 20.71], [-5.64, -3.3, 22.29], [-5.71, -5.5, 22.94], [0.34, -4.03, 24.19], [0.0, -2.18, 6.52], [-1.89, -1.09, 7.59], [-1.89, -3.28, 8.16], [-1.89, -1.09, 9.84], [-1.89, -9.84, 10.4], [0.0, -2.19, 11.46], [0.0, 0.0, 12.82], [0.0, -2.19, 13.87], [-1.89, -1.09, 14.42], [0.0, -2.19, 16.14], [-1.89, -1.09, 16.69], [-1.89, -3.28, 17.74], [-1.9, -1.07, 19.09], [-1.89, -9.82, 20.18], [-0.01, -2.2, 20.63], [-7.57, -0.02, 22.35], [0.03, -2.19, 22.86], [-1.75, -1.09, 23.99], [0.0, -8.74, 6.52], [-1.89, -7.65, 7.59], [-1.89, -9.84, 8.16], [-1.89, -7.65, 9.84], [-3.79, -6.56, 10.4], [0.0, -8.74, 11.46], [0.0, -6.56, 12.82], [0.0, -8.74, 13.87], [-1.89, -7.65, 14.42], [0.0, -8.74, 16.14], [-1.89, -7.65, 16.69], [-1.89, -9.84, 17.74], [-1.9, -7.65, 19.11], [-3.77, -6.57, 20.18], [0.0, -8.71, 20.71], [-0.09, -6.48, 22.46], [0.06, -8.72, 22.95], [-1.92, -7.68, 24.24], [-3.78, -8.74, 6.52], [-5.68, -7.65, 7.59], [-5.68, -9.84, 8.16], [-5.68, -7.65, 9.84], [-0.0, -6.56, 10.4], [-3.79, -8.74, 11.46], [-3.79, -6.56, 12.82], [-3.79, -8.74, 13.87], [-5.68, -7.65, 14.42], [-3.79, -8.74, 16.14], [-5.68, -7.65, 16.69], [-5.68, -9.84, 17.74], [-5.67, -7.66, 19.09], [-0.03, -6.53, 20.15], [-3.78, -8.74, 20.74], [-3.72, -6.55, 22.44], [-3.84, -8.78, 23.04], [-5.69, -7.65, 23.74], [-2.44, -0.4, 36.68], [-4.93, -3.0, 36.43], [-4.08, -0.11, 36.54], [-5.19, -1.32, 36.12], [-0.94, -8.69, 35.38], [-4.26, -0.32, 34.63], [-5.43, -1.52, 34.28], [-2.59, -0.56, 34.04], [-5.2, -3.25, 33.72], [-3.8, -1.81, 32.98], [-2.39, -0.36, 32.21], [-5.01, -3.06, 31.92], [-4.07, -0.11, 31.66], [-5.23, -1.35, 31.37], [-0.96, -8.7, 30.6], [-4.26, -0.3, 29.83], [-5.43, -1.53, 29.54], [-2.58, -0.54, 29.24], [-5.19, -3.24, 29.01], [-3.8, -1.83, 28.28], [-2.43, -0.37, 27.41], [-5.02, -3.08, 27.1], [-4.09, -0.17, 26.79], [-5.27, -1.4, 26.76], [-1.05, -8.61, 25.92], [-2.44, -8.27, 36.68], [-6.83, -1.03, 36.43], [-4.08, -7.98, 36.54], [-5.19, -9.19, 36.12], [-2.84, -6.72, 35.38], [-4.26, -8.19, 34.63], [-5.43, -9.39, 34.28], [-2.59, -8.43, 34.04], [-7.1, -1.28, 33.72], [-3.8, -9.68, 32.98], [-2.39, -8.23, 32.21], [-6.91, -1.1, 31.92], [-4.07, -7.98, 31.66], [-5.23, -9.22, 31.37], [-2.85, -6.73, 30.6], [-4.26, -8.17, 29.82], [-5.43, -9.4, 29.52], [-2.58, -8.41, 29.24], [-7.1, -1.28, 28.98], [-3.81, -9.7, 28.26], [-2.45, -8.27, 27.41], [-6.93, -1.11, 27.02], [-4.11, -8.05, 26.78], [-5.28, -9.27, 26.67], [-2.78, -6.78, 25.93], [-0.55, -2.37, 36.68], [-3.04, -4.97, 36.43], [-2.18, -2.08, 36.54], [-3.3, -3.28, 36.12], [-0.94, -0.82, 35.38], [-2.37, -2.29, 34.63], [-3.53, -3.49, 34.28], [-0.69, -2.53, 34.04], [-3.31, -5.21, 33.72], [-1.9, -3.77, 32.98], [-0.5, -2.33, 32.21], [-3.12, -5.03, 31.92], [-2.17, -2.08, 31.66], [-3.34, -3.32, 31.37], [-0.96, -0.83, 30.6], [-2.35, -2.26, 29.83], [-3.53, -3.49, 29.56], [-0.68, -2.51, 29.24], [-3.29, -5.2, 29.04], [-1.91, -3.79, 28.28], [-0.51, -2.36, 27.39], [-3.13, -5.07, 27.16], [-2.19, -2.11, 26.87], [-3.36, -3.36, 26.76], [-1.05, -0.83, 25.86], [-6.23, -4.34, 36.68], [-1.15, -6.93, 36.43], [-0.29, -4.04, 36.54], [-1.4, -5.25, 36.12], [-6.62, -2.78, 35.38], [-0.48, -4.26, 34.63], [-1.64, -5.46, 34.28], [-6.37, -4.49, 34.04], [-1.42, -7.18, 33.72], [-0.01, -5.74, 32.98], [-6.18, -4.3, 32.21], [-1.23, -7.0, 31.92], [-0.28, -4.05, 31.66], [-1.45, -5.28, 31.37], [-6.64, -2.79, 30.6], [-0.45, -4.24, 29.83], [-1.62, -5.46, 29.56], [-6.35, -4.48, 29.23], [-1.41, -7.18, 29.03], [-0.01, -5.75, 28.27], [-6.2, -4.35, 27.37], [-1.24, -7.01, 27.17], [-0.3, -4.09, 26.9], [-1.49, -5.32, 26.66], [-6.67, -2.87, 25.86], [-4.33, -6.31, 36.68], [0.75, -8.9, 36.43], [-5.97, -6.01, 36.54], [0.49, -7.22, 36.12], [-4.73, -4.75, 35.38], [-6.16, -6.23, 34.63], [0.25, -7.43, 34.28], [-4.48, -6.46, 34.04], [0.47, -9.15, 33.72], [-5.69, -7.71, 32.98], [-4.29, -6.27, 32.21], [0.67, -8.97, 31.92], [-5.96, -6.01, 31.66], [0.45, -7.25, 31.37], [-4.74, -4.76, 30.6], [-6.13, -6.21, 29.82], [0.27, -7.44, 29.54], [-4.46, -6.45, 29.21], [0.47, -9.15, 28.99], [-5.7, -7.73, 28.24], [-4.33, -6.33, 27.31], [0.64, -8.95, 27.02], [-5.97, -6.04, 26.75], [0.41, -7.26, 26.69], [-4.64, -4.69, 25.89]], "largest_force_eV_per_A": 0.095}, "run_times": ["structure search with the learned potential PET-MAD and D3 (233 atoms): 535 s on 16 vCPUs (AMD EPYC).", "r²SCAN+rVV10 potentials and edges of a bulk crystal in our DFT code (6 atoms): 11 s on 16 vCPUs (AMD EPYC).", "HSE06 band edges of a bulk crystal in our DFT code (6 atoms): 9 s on 16 vCPUs (AMD EPYC).", "r²SCAN+rVV10 relaxation of a slab in our DFT code, 7 runs (108 to 233 atoms): 33 to 875 s each on 16 vCPUs (AMD EPYC, Intel Xeon).", "r²SCAN+rVV10 single point of a slab in our DFT code, 7 runs (108 to 233 atoms): 45 to 502 s each on 16 vCPUs (AMD EPYC, Intel Xeon)."]}